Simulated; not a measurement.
{"film": "amorphous In–Zn oxide (In:Zn = 1:1)", "defect": "an added N₂ molecule", "series": "N₂ molecules in amorphous In–Zn oxide (In:Zn = 1:1), from site to site", "method": "Plane-wave PAW DFT in our DFT code, at the one k-point (¼, ¼, ¼) and at the film's own fixed lattice. r²SCAN found the structures, with the middle of a smooth cutoff at 330 eV in the searches and then at 540 eV. HSE06, DD-PBE0 and HISS are single points at those structures, at 510 eV. DD-PBE0 has 1/ε∞ = 0.248 of exact exchange, by the film's calculated ε∞, and HISS is a double range-separated hybrid. An even number of electrons was relaxed without spin, and then tested for a lower magnetic state in r²SCAN, but not in the hybrids. \"HSE06, relaxed\" is no single point, but has each structure converged again in HSE06. At each charge DFT relaxed starting structures about the site. Where a first round of those gave a form of the wanted sort, with an even number of electrons, a learned potential proposed more. The lowest form of that sort was taken, which needn't be the lowest in the cell. Where hops were searched, it then settled, step by step, into any lower minimum that it reaches with its charge kept, either over less than 0.2 eV or, if that minimum is no hop away, by a way no higher than its lowest hop. The film wasn't annealed about it. Only whole, neutral N₂ was searched. The first starts lay within about 3.5 Å of the chosen O, and were followed wherever they relaxed to. No dispersion correction was added, which would lower a molecule's energy in the film. Its turning and rattling are treated as harmonic vibrations, which is crude in a wide void. A hop moves the defect by over 1.5 Å, or changes which anions are bonded to each other. It keeps its charge all the way, and in r²SCAN has a barrier back of at least 0.15 eV. Ways on which the charge leaves for a band weren't aimed at, and don't count. A hop may only cross the void that it's in, and leaving that can take several times as much, so the lowest doesn't show how mobile it is. It starts beside its cell's widest void, so the barriers to leaving that are probably higher than those between narrower places. A hop's barrier is r²SCAN's highest saddle over the start, with no zero-point energy or correction for images. Where it has several, those within 0.1 eV of that one were tested too, and some lower ones, as where its prefactor is large. Its rate adds the waiting time over any of them that lengthens the wait by a quarter or more in some method. An untested one may still be the slowest. A rate is along that one way, and counts no time in any minimum but the start. A hop's end may fall further. A single hop may be undone, so these aren't the activation energies of diffusion. Climbing-image nudged elastic bands (NEBs) ran towards the likeliest neighbouring minima. A saddle was sought at each hump, and any that converged was relaxed down both sides, until saddles, or NEBs with no hump, joined the two ends, or a few rounds had run. The lowest hops found are given, with each sort of end in turn. Rates are from harmonic transition-state theory with quantum modes and no thermal expansion, times Skodje and Truhlar's tunnelling factor for a parabolic barrier. A prefactor is one saddle's rate divided by exp(−barrier/kT), so it includes the zero-point energy, which the barrier leaves out. Every method's rate has r²SCAN's prefactor, in which any other mode within 15 cm⁻¹ of zero counts as 15. The modes are the whole cell's, at the lower cutoff. Structures and charges are r²SCAN's. A way that was still unjoined after a few rounds of NEBs was dropped, unless those put it under every joined hop, in which case more were run. In, Ga and Zn count as bonded to O, F or N within 2.65, 2.35 and 2.5 Å, and to Cl within 0.35 more. Two anions are bonded within 2.1 Å, or 2.3 with Cl. A metal's count of O leaves out an added O₂. Its bond to O is broken or made if it passes that length by 0.15 Å on both sides.", "film's_making": "The film is modelled by 7 cubic, periodic and stoichiometric cells of 162 atoms, with no surface and no hydrogen of their own. A learned potential cooled each from a melt, at 10 K/ps from 1,900 to 700 K, at no pressure. 5 more of this film's cells were dropped for beginning to crystallise. r²SCAN relaxed the cells to zero pressure, though a cube keeps a shear stress of about 1 GPa, and aged them: it put a vacancy (neutral, and +2) or a proton at each O, or a hydride beside each metal atom, relaxed, undid that and relaxed again, and kept any form that was over 0.04 eV lower with no O–O or metal–metal bond. A wider search can still find lower ones. A sputtered or ALD film isn't made so, and its structure may differ.", "known_errors": "At 14 sites of seven such defects in two compositions, r²SCAN's search was repeated with about twice the starts and paths. Two, of F and Cl in an O's place, found lower starts and hadn't ended. Of the others' 14 lowest barriers, eight stayed within 0.05 eV, and six fell, by 3 to 23%, so a lower hop is often missed. Converged again in cells four times as large, in r²SCAN at the lower cutoff, 13 barriers moved by 0.06 eV (root mean square; 4% of their mean), and one of them by about 20%. Another, which moves 26 atoms, didn't converge there. At the same structures, 94 r²SCAN barriers, none of them O₂'s, differed in VASP by 0.05 eV (root mean square; 4% of their mean), and the oxide ion's by 9%. Against the RPA at the same structures, 131 barriers of F, Cl, N₂ and the oxide ion differed by 8% in r²SCAN, 4% in HSE06, 5% in DD-PBE0 and 14% in HISS (root mean squares, over their mean of 1.3 eV). These defects' prefactors weren't tested, and nor was the harmonic approximation.", "lab_check": "We know of no measured barrier or rate that is surely this defect's, so these values are unchecked.", "cell": {"atoms": "In36 Zn36 O90", "side_Å": 12.82, "film's_density_g/cm³": 6.32}, "site": "cell 1, site 152, an O that was chosen beside its cell's widest void", "charges": [{"charge": "0", "start": {"it_is": "an N₂ molecule", "bonds": ["N–N at 1.094 Å"], "its_anions": [{"atom": "N", "its_metals_(and_how_many_O_each_has)": "In at 2.34 Å (5 O)", "Bader_charge_e": -0.1}, {"atom": "N", "its_metals_(and_how_many_O_each_has)": "In at 2.52 Å (5 O)", "Bader_charge_e": -0.03}]}, "search": "12 relaxations at neighbouring places, 15 NEBs and 13 saddles, some of which may be the same", "hops": [{"hop": "N₂ moves to another place", "its_move_Å": 2.21, "saddles_on_the_way": 1, "film's_change": {"furthest_move": "N by 2.55 Å", "move_over_0.5_Å": "2 N, 5 Zn, 2 O and 1 In", "bonds_broken": "4 In–O and 5 Zn–O", "bonds_made": "4 In–O and 4 Zn–O"}, "saddle": {"its_unstable_mode_moves_most": "Zn", "bonds": ["N–N at 1.105 Å"], "its_anions": [{"atom": "N", "its_metals_(and_how_many_O_each_has)": "Zn at 2.15 Å (4 O)", "Bader_charge_e": -0.11}, {"atom": "N", "its_metals_(and_how_many_O_each_has)": "Zn at 2.31 Å (4 O), In at 2.63 Å (5 O)", "Bader_charge_e": -0.07}], "atoms_within_3.5_Å_of_the_moving_N_xyz": "N 0.00 0.00 0.00; N 0.97 -0.40 0.36; Zn -0.77 0.69 -1.88; O -1.09 1.94 1.24; Zn 1.21 1.33 1.87; O 0.90 -0.44 -2.40; O -2.14 -0.88 1.23; O 0.37 -2.73 0.60; In 0.91 -2.32 -1.44; O 0.12 2.39 -1.65; O 2.51 1.48 0.22; O -2.52 -0.01 -1.49; In -0.55 -1.70 2.39; O 0.64 -0.08 2.92; Zn -2.42 -1.81 -0.46; In 2.22 1.27 -2.00; In -3.03 1.02 0.92; O -1.21 -2.42 -1.95", "imaginary_wavenumber_cm⁻¹": 62}, "end": {"it_is": "an N₂ molecule", "bonds": ["N–N at 1.102 Å"], "its_anions": [{"atom": "N", "its_metals_(and_how_many_O_each_has)": "Zn at 2.13 Å (4 O)", "Bader_charge_e": -0.09}, {"atom": "N", "its_metals_(and_how_many_O_each_has)": "Zn at 2.33 Å (4 O)", "Bader_charge_e": -0.08}]}, "end_over_the_start_eV": {"r²SCAN": 0.86, "HSE06": 0.78, "DD-PBE0": 0.78, "HISS": 0.76, "HSE06, relaxed": 0.76}, "barrier_eV": {"r²SCAN": 1.14, "HSE06": 1.12, "DD-PBE0": 1.12, "HISS": 1.17, "HSE06, relaxed": 1.1}, "barrier's_range_across_methods": {"eV": 0.06, "percent_of_their_mean": 5}, "zero-point_change_eV": 0.01, "rates": {"100 °C": {"prefactor_THz": 6.8, "log10_of_the_rate_per_second": {"r²SCAN": -2.6, "HSE06": -2.2, "DD-PBE0": -2.3, "HISS": -2.9, "HSE06, relaxed": -2.1}, "range_in_decades": 0.8}, "250 °C": {"prefactor_THz": 7.0, "log10_of_the_rate_per_second": {"r²SCAN": 1.9, "HSE06": 2.1, "DD-PBE0": 2.1, "HISS": 1.6, "HSE06, relaxed": 2.2}, "range_in_decades": 0.6}, "400 °C": {"prefactor_THz": 7.1, "log10_of_the_rate_per_second": {"r²SCAN": 4.3, "HSE06": 4.5, "DD-PBE0": 4.5, "HISS": 4.1, "HSE06, relaxed": 4.6}, "range_in_decades": 0.5}}}], "barriers_of_the_other_hops_that_were_found,_in_r²SCAN_at_the_lower_cutoff_eV": [2.94, 2.97, 3.92]}], "note_on_the_runs": "A run of rough relaxations has up to four, with the time of all and the steps of the longest.", "run_times": ["rough r²SCAN relaxations of a search, in our DFT code, 3 runs (164 atoms): 403 to 1,184 s each on 4 vCPUs (AMD EPYC, Intel Xeon).", "rough r²SCAN bands, with their saddles and descents, in our DFT code, 15 runs (164 atoms): 265 to 6,916 s each on 4 vCPUs (AMD EPYC, Intel Xeon).", "r²SCAN saddle search and single point, in our DFT code (164 atoms): 353 s on 8 vCPUs (Intel Xeon).", "single points in HSE06, DD-PBE0, HISS, with the search for lower states, in our DFT code, 2 runs (164 atoms): 38 to 44 s each on one H100.", "HSE06 saddle search and single point, in our DFT code (164 atoms): 696 s on 16 vCPUs (AMD EPYC).", "r²SCAN relaxation and single point, in our DFT code (164 atoms): 214 s on 8 vCPUs (AMD EPYC).", "HSE06 relaxation and single point, in our DFT code (164 atoms): 324 s on 16 vCPUs (AMD EPYC).", "the whole cell's rough r²SCAN force constants, by finite differences, in our DFT code, 2 runs (164 atoms): 179 to 219 s each on one H100."]}